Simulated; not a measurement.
{"formula": "FrClF3", "space_group": "I4/mmm", "property": "orbital make-up of the electronic states", "method": {"name": "r²SCAN, with Löwdin's projections of the states", "program": "our DFT code", "known_error": "In our tests on 61 crystals, our DFT code and VASP agreed within 0.05 eV on a centre and 1 point on a share nine times in ten, but another choice of orbitals often changes a share by 10 to 60% of itself, and typically moves a centre by 0.1 eV, or by 0.3 for an early metal's d and 0.7 for a metal's p."}, "notes": ["Our DFT code projects the states on free atoms' orbitals, made orthogonal by Löwdin's method, and our own script averages over energy, so counts and shares are approximate.", "A shell's centre is the mean energy of the middle 80% of its filled states, over all its element's atoms, and its marks are the means around their 10% and 90% points. Its count includes its share of the bonds, so a formally empty shell has one too.", "What a shell has below the lowest energy that is counted, as in the 2s bands of N, O and F, is left out, so its count can be short.", "Energies are from the valence-band top, and states are counted down to −12 eV. A shell may have gaps between its marks, so its centre is a mean and needn't be a level. Weight in a distant band can pull a mark far out, and the centre too.", "The shares of the highest filled and the lowest empty state are means over any states that are degenerate with them. Those within 0.3 eV can differ, since a flatter band nearby can outweigh that state.", "The rest of the states lies in shells that aren't named, such as most elements' outer s, or in no orbital, as between the atoms. Most metals' empty p shells aren't projected on, so their neighbours' counts and shares take in part of that weight.", "The values leave out spin–orbit coupling.", "The remaining notes are on the crystal's structure and ground state.", "Nearly all the compounds of Fr from which the hull is built are copies of like elements' compounds, so a missing competing phase is likelier than usual.", "The gap of a halide in r²SCAN is typically 25 to 35% too narrow, by our tests."], "values": {"filled_shells": {"Cl 3p": {"electrons_per_atom": 4.0, "centre_eV": -3.1, "lower_mark_eV": -7.6, "upper_mark_eV": -0.1}, "F 2p": {"electrons_per_atom": 5.4, "centre_eV": -3.21, "lower_mark_eV": -6.1, "upper_mark_eV": -1.5}}, "shares_within_0.3_eV_of_the_valence_band_top_percent": {"Cl 3p": 66, "F 2p": 33, "the rest": 1}, "shares_within_0.3_eV_of_the_conduction_band_bottom_percent": {"Cl 3p": 53, "F 2p": 41, "the rest": 5}, "shares_of_the_highest_filled_state_percent": {"Cl 3p": 65, "F 2p": 33, "the rest": 2}, "shares_of_the_lowest_empty_state_percent": {"Cl 3p": 52, "F 2p": 40, "the rest": 7}}, "structure": {"cell": {"a": 6.724, "c": 9.473}, "sites": [["Fr", "4d", 0, 0.5, 0.25], ["Cl", "2a", 0, 0, 0], ["Cl", "2b", 0, 0, 0.5], ["F", "4e", 0, 0, 0.1978], ["F", "8h", 0.3086, 0.3086, 0]], "relaxed_in": "r²SCAN", "starting_structure": "a guess, made by putting other elements into another crystal's structure, with its cell estimated from like compounds, by learned potentials and a fit to DFT's volumes"}, "ground_state": {"method": "r²SCAN", "program": "our DFT code", "energy_above_hull_meV_per_atom": 4, "magnetic_order": "none"}, "run_times": {"this_property": ["Our DFT code, r²SCAN single point with density of states (10 atoms, 6×6×6 k-mesh, 12×12×12 k-mesh for the density of states): 8 s on 16 vCPUs (AMD EPYC)."]}}